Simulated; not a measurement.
{"formula": "Nb2MoSn", "space_group": "P4_2/mmc", "property": "plasma frequency and Fermi velocity", "method": {"name": "r²SCAN", "program": "The DFT code and BoltzTraP2 26.3.1", "known_error": "In our tests on 28 metals, its plasma frequencies missed the measured ones by 13% in the median and were mostly too high, most of all in the magnets Fe and FeSn, at 1.7 and 2.6 times the measured."}, "notes": ["BoltzTraP2 interpolated the bands from 2275 irreducible k-points. The sums over the Fermi surface are at 300 K, without spin–orbit coupling. The plasma frequency is Drude's, unscreened. All electrons are taken to have one mean free path λ, which isn't calculated. Correlations that make electrons heavier are left out."], "values": {"plasma_frequency_eV": 2.37, "rms_fermi_velocity_1e5_m_per_s": 2.85, "resistivity_times_mean_free_path_1e-16_ohm_m2": 28.3, "lowest_plasma_frequency_eV": 2.31, "highest_plasma_frequency_eV": 2.49, "resistivity_times_mean_free_path_along_best_axis_1e-16_ohm_m2": 26.0, "resistivity_times_mean_free_path_along_worst_axis_1e-16_ohm_m2": 29.6}, "structure": {"cell": {"a": 5.218, "c": 5.24}, "sites": [["Nb", "4j", 0.2504, 0, 0], ["Mo", "2f", 0.5, 0.5, 0.25], ["Sn", "2c", 0, 0.5, 0]], "relaxed_in": "r²SCAN", "starting_structure": "a guess, made by putting other elements into another crystal's structure, and relaxing or resizing it with learned potentials"}, "ground_state": {"method": "r²SCAN", "program": "dft", "energy_above_hull_meV_per_atom": 0, "magnetic_order": "none"}, "notes_on_the_results": {"notes": ["The plasma frequency is 2.31 eV in the ab plane and 2.49 along c, with a root mean square of 2.37. On their own k-mesh, these sums have 0.47 states per eV and atom at the Fermi level.", "The resistivity times λ is 29.6 × 10⁻¹⁶ Ω m² in the ab plane and 26.0 along c, with a harmonic mean of 28.3."]}, "run_times": {"this_property": ["r²SCAN single point with band energies, 2 runs (8 atoms, 320 k-points): 12 s (bands at 63 k-points) and 18 s (bands at 150 k-points) on 4 vCPUs (AMD EPYC).", "r²SCAN single point with band energies, 8 runs (8 atoms, 320 k-points): from 11 s (bands at 320 k-points) to 23 s (bands at 1,137 k-points) on 16 vCPUs (AMD EPYC), summing to 2.0 min.", "BoltzTraP2, band interpolation and Boltzmann transport, 5 runs (8 atoms, 10 bands): from 4 s (63 irreducible k-points) to 39 s (2,275 irreducible k-points) on 4 vCPUs (Intel Xeon), summing to 60 s.", "Together these used 38 vCPU-minutes."]}}